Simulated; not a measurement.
{"material": "P3₁21 GeO₂(10-11) on Pm-3m Ca₃BiN(110)", "family": "junctions of semiconductors and insulators", "design": {"substrate": "Ca3BiN", "film": "GeO2 P3_121", "fit": 1}, "method": "One abrupt interface between two stoichiometric slabs in vacuum, at 0 K, with the film strained to the substrate. Indices are on the axes of each space group's standard setting. Each crystal was relaxed beforehand in r²SCAN+rVV10 in VASP. The learned potential PET-MAD ranked its faces and endings, and with D3 chose the arrangement, and but for magnetic metals and some other magnets set the film's thinning and inner displacements and each slab's far face, which DFT holds as they are. r²SCAN+rVV10 in our DFT code (PAW, 480 eV, dipole correction) relaxed up to 6 Å on each side of the interface, and the same atoms of each slab alone, for up to three pairs of endings. The values are those of the pair with the highest work of separation less the cost of its two cuts, which is the potential's less what the bare slabs gain in DFT. Band edges are those of the unstrained bulk crystals in HSE06, plus any spin–orbit shift, lined up by the atoms' potentials in each slab's middle, and followed to the interface along any field there. The spin–orbit shifts of Ca₃BiN are HSE06's own, on that build. They're how far the whole zone's edges move, against the mean potential, when the coupling is turned on. The spin–orbit shifts of GeO₂ are from r²SCAN in VASP.", "check_against_measurements": {"summary": "The valence offsets were compared with published measurements on 103 pairs, whatever face was measured, and the conduction offsets on 40, many of them derived from measured gaps. They were 0.91 and 0.93 eV off (root mean square). Half of the valence offsets were within 0.38 eV, but 19 missed by over 1 eV, and the worst by 3.9 eV. Sorted afterwards, those with a face that is said to be made neutral by a partly filled plane, or with a warning of a field, did no better than predicting no change, and those with a gap of over 6 eV were about 1.2 eV off. The work and the dipole are unchecked. About a fifth of the library was added after this comparison: most of its magnets, ordered alloys and semimetals, every crystal of over 24 atoms, and those with Pr, Nd or a noble gas.", "properties": {"valence offset": {"bar": "missed, with a mean error in a change of 0.92 eV, against a bar of 0.35 and 1.76 for predicting no change", "least_change_taken_as_resolved": "0.95 eV"}, "conduction offset": {"bar": "missed, with a mean error in a change of 0.70 eV, against a bar of 0.35 and 1.42 for predicting no change", "least_change_taken_as_resolved": "0.95 eV"}}}, "warnings": ["Nothing tests how far the two crystals would react in time, or whether this interface could be grown. Other faces, endings or oxygen contents can give very different values."], "caution": "Some of these results are doubtful; see the notes after them.", "substrate": {"formula": "Ca3BiN", "space_group": "Pm-3m", "lattice_lengths_A": [4.877, 4.877, 4.877], "face": "(110)", "cells_in_the_ending": 1, "outer_planes_before_relaxing": "Ca, CaBiN at 1.7 Å (the cut goes through a plane of Ca₂, and leaves it partly filled, with Ca)", "on_the_relaxed_bare_face": "each element's outermost atom lies at a depth of 0.0 Å for Ca, 1.3 Å for Bi and 1.4 Å for N", "hse06_gap_eV": 0.6, "r2scan_rvv10_gap_without_spin_orbit_coupling_eV": 0.7, "spin_orbit_coupling_included": true, "bare_ionisation_energy_eV": 1.71, "bare_electron_affinity_eV": 1.11}, "film": {"formula": "GeO2", "space_group": "P3_121", "lattice_lengths_A": [4.927, 4.927, 5.651], "face": "(10-11)", "cells_in_the_ending": 1, "outer_planes_before_relaxing": "O, GeO at 0.9 Å, GeO₂ at 1.3 Å, GeO at 1.8 Å", "on_the_relaxed_bare_face": "each element's outermost atom lies at a depth of 0.0 Å for O and 1.0 Å for Ge", "note": "The lattice lengths are the unstrained crystal's, and the bare levels the strained film's.", "hse06_gap_eV": 5.43, "r2scan_rvv10_gap_without_spin_orbit_coupling_eV": 4.14, "spin_orbit_coupling_included": true, "bare_ionisation_energy_eV": 9.4, "bare_electron_affinity_eV": 3.97}, "fit": "2 cells of GeO₂(10-11) on 2 of Ca₃BiN(110), with [1-210] along [001], in 67.3 Å² and 178 atoms; the film is strained by −1.0% and −2.6% in the plane and +1.3% along its normal", "values": {"valence_offset_eV": -4.06, "conduction_offset_eV": 0.77, "work_of_separation_J_per_m2": 1.98, "shortest_distance_across_A": 1.77, "interface_dipole_eV": 3.63, "alignment": "straddling (type I), with the lower conduction edge in Ca₃BiN and the higher valence edge in Ca₃BiN"}, "standard_errors": {"valence_offset_eV": 0.09, "conduction_offset_eV": 0.09, "interface_dipole_eV": 0.09}, "definitions": {"valence_offset_eV": "The film's valence edge less the substrate's.", "conduction_offset_eV": "The film's conduction edge less the substrate's.", "work_of_separation_J_per_m2": "The energy to part the interface into two relaxed slabs, with the film still strained.", "shortest_distance_across_A": "The shortest distance between an atom of the substrate and one of the film.", "interface_dipole_eV": "How far joining raises the film's levels against the substrate's, from where a common vacuum level puts them.", "standard_errors": "Rough allowances for tied endings, a field in a slab, charge in r²SCAN's bands or a semimetal's gap on the k-mesh. They aren't statistical, and leave out the method's own error."}, "search": ["the learned potential PET-MAD, with D3's dispersion, relaxed 32 placings, and has a work of separation of 2.46 J/m² for this one", "Ca₃BiN ends, before relaxing and in one cell of its face, in Ca, CaBiN at 1.7 Å (the cut goes through a plane of Ca₂, and leaves it partly filled, with Ca)", "GeO₂ ends, before relaxing and in one cell of its face, in O, GeO at 0.9 Å, GeO₂ at 1.3 Å, GeO at 1.8 Å", "GeO₂ is chiral, and the search may have laid it in either hand"], "other_endings": [], "bonding": "shortest distance across 1.77 Å (Ge–N, the film's atom first); contacts within 1.17 times their covalent radii and 0.7 Å of both atoms' shortest: Ge–N 1.5 per nm² at 1.77 Å, O–Ca 13.4 per nm² at 2.22–2.78 Å, Ge–Ca 1.5 per nm² at 3.01 Å", "structure": {"cell_A": [[4.877, 0.0, 0.0], [0.0, 13.794, 0.0], [0.0, 0.0, 60.48]], "symbols": "Ca Ca Bi N Ca Ca Ca Bi N Ca Ca Ca Bi N Ca Ca Ca Bi N Ca Ca Ca Bi N Ca Ca Ca Bi N Ca Ca Ca Bi N Ca Ca Ca Bi N Ca Ca Ca Bi N Ca Ca Ca Bi N Ca Ca Ca Bi N Ca Ca Ca Bi N Ca Ca Ca Bi N Ca Ca Ca Bi N Ca O O Ge O Ge O Ge O O O O Ge O Ge O Ge O O O O Ge O Ge O Ge O O O O Ge O Ge O Ge O O O O Ge O Ge O Ge O O O O Ge O Ge O Ge O O O O Ge O Ge O Ge O O O O Ge O Ge O Ge O O O O Ge O Ge O Ge O O O O Ge O Ge O Ge O O O O Ge O Ge O Ge O O O O Ge O Ge O Ge O O", "substrate_atoms": 70, "positions_from_the_learned_potential_A": [[2.44, 5.34, 7.84], [0.0, 3.28, 9.15], [4.87, 13.71, 9.19], [2.43, 3.6, 9.19], [2.44, 1.62, 10.72], [2.44, 5.09, 11.03], [0.0, 0.01, 12.61], [4.87, 3.4, 12.62], [2.44, 0.01, 12.63], [2.44, 5.17, 14.32], [2.44, 1.72, 14.32], [0.0, 3.45, 16.04], [0.0, 0.0, 16.04], [2.44, 3.45, 16.04], [2.44, 1.72, 17.77], [2.44, 5.17, 17.77], [0.0, 0.0, 19.49], [0.0, 3.45, 19.49], [2.44, 0.0, 19.49], [2.44, 5.17, 21.21], [2.44, 1.72, 21.21], [0.0, 3.45, 22.94], [0.0, 0.0, 22.94], [2.44, 3.45, 22.94], [2.44, 1.72, 24.66], [2.44, 5.17, 24.66], [0.05, 0.07, 26.35], [4.87, 3.46, 26.29], [2.49, 13.76, 26.3], [2.27, 5.17, 28.5], [2.46, 1.84, 28.18], [4.45, 3.19, 30.81], [0.2, 13.77, 29.57], [2.35, 3.38, 29.77], [2.07, 7.47, 32.01], [2.44, 12.23, 7.84], [0.0, 10.18, 9.15], [4.87, 6.81, 9.19], [2.43, 10.5, 9.19], [2.44, 8.52, 10.72], [2.44, 11.99, 11.03], [0.0, 6.91, 12.61], [4.87, 10.29, 12.62], [2.44, 6.9, 12.63], [2.44, 12.07, 14.32], [2.44, 8.62, 14.32], [0.0, 10.35, 16.04], [0.0, 6.9, 16.04], [2.44, 10.35, 16.04], [2.44, 8.62, 17.77], [2.44, 12.07, 17.77], [0.0, 6.9, 19.49], [0.0, 10.35, 19.49], [2.44, 6.9, 19.49], [2.44, 12.07, 21.21], [2.44, 8.62, 21.21], [0.0, 10.35, 22.94], [0.0, 6.9, 22.94], [2.44, 10.35, 22.94], [2.44, 8.62, 24.66], [2.44, 12.07, 24.66], [4.82, 6.8, 26.43], [0.0, 10.37, 26.35], [2.38, 6.95, 26.33], [2.57, 12.25, 28.07], [2.35, 8.49, 28.01], [0.51, 10.91, 31.5], [4.7, 7.19, 29.71], [2.97, 11.34, 31.69], [2.8, 0.08, 31.77], [1.16, 2.54, 52.64], [3.96, 4.54, 51.96], [3.37, 0.58, 50.53], [1.73, 6.2, 51.36], [0.17, 3.21, 51.51], [4.14, 7.28, 50.8], [3.35, 5.71, 50.9], [3.91, 2.19, 50.48], [0.92, 3.87, 49.98], [3.36, 5.27, 49.18], [1.21, 7.1, 48.58], [0.53, 3.23, 48.43], [1.34, 1.69, 48.07], [2.25, 5.69, 47.94], [3.81, 3.0, 47.75], [2.96, 1.53, 47.49], [1.15, 4.49, 47.37], [3.19, 6.16, 46.56], [3.19, 1.04, 45.84], [1.13, 2.69, 45.04], [2.93, 5.71, 44.89], [3.7, 4.19, 44.54], [2.17, 1.4, 44.48], [1.27, 5.51, 44.42], [0.49, 3.98, 44.07], [3.58, 7.0, 43.92], [3.19, 1.76, 43.11], [0.76, 3.54, 42.39], [3.57, 5.2, 41.59], [2.93, 1.32, 41.44], [1.27, 6.69, 41.09], [4.61, 3.9, 41.03], [1.27, 1.11, 40.97], [2.93, 6.49, 40.62], [3.58, 2.6, 40.47], [0.75, 4.27, 39.67], [3.19, 6.05, 38.94], [3.59, 0.8, 38.1], [0.5, 3.81, 37.99], [1.27, 2.29, 37.56], [2.12, 6.41, 37.63], [3.7, 3.62, 37.55], [2.95, 2.1, 37.13], [1.14, 5.11, 37.03], [3.1, 6.84, 36.26], [3.27, 1.59, 35.48], [1.41, 3.38, 34.48], [3.07, 6.13, 34.68], [4.06, 4.73, 34.56], [2.43, 2.07, 34.02], [1.58, 6.02, 33.74], [0.53, 4.5, 33.36], [1.32, 0.68, 33.55], [3.41, 2.1, 32.61], [3.6, 9.44, 52.64], [1.52, 11.43, 51.96], [0.93, 7.48, 50.53], [4.17, 13.1, 51.36], [2.61, 10.1, 51.51], [1.7, 0.39, 50.8], [0.91, 12.61, 50.9], [1.47, 9.08, 50.48], [3.36, 10.77, 49.98], [0.92, 12.17, 49.18], [3.65, 0.21, 48.58], [2.97, 10.13, 48.43], [3.78, 8.59, 48.07], [4.69, 12.58, 47.94], [1.37, 9.9, 47.75], [0.52, 8.42, 47.49], [3.58, 11.39, 47.37], [0.75, 13.05, 46.56], [0.76, 7.94, 45.84], [3.57, 9.59, 45.04], [0.49, 12.61, 44.89], [1.27, 11.08, 44.54], [4.61, 8.3, 44.48], [3.7, 12.4, 44.42], [2.93, 10.88, 44.07], [1.15, 0.1, 43.92], [0.75, 8.66, 43.11], [3.19, 10.44, 42.39], [1.13, 12.09, 41.59], [0.49, 8.22, 41.44], [3.7, 13.59, 41.09], [2.17, 10.8, 41.03], [3.7, 8.01, 40.97], [0.49, 13.38, 40.62], [1.15, 9.5, 40.47], [3.19, 11.17, 39.67], [0.76, 12.94, 38.94], [1.1, 7.7, 38.21], [2.9, 10.73, 38.0], [3.66, 9.19, 37.64], [4.61, 13.29, 37.57], [1.24, 10.52, 37.52], [0.46, 8.98, 37.23], [3.57, 11.99, 37.02], [0.76, 13.6, 36.19], [0.71, 8.48, 35.57], [3.55, 10.15, 34.55], [0.52, 13.23, 34.52], [1.24, 11.71, 33.99], [4.67, 8.87, 34.15], [3.77, 12.99, 33.89], [2.93, 11.39, 33.46], [3.71, 7.46, 33.65], [0.81, 9.12, 32.78]], "relaxed_positions_A": [[2.44, 5.34, 7.84], [0.0, 3.28, 9.15], [4.87, 13.71, 9.19], [2.43, 3.6, 9.19], [2.44, 1.62, 10.72], [2.44, 5.09, 11.03], [0.0, 0.01, 12.61], [4.87, 3.4, 12.62], [2.44, 0.01, 12.63], [2.44, 5.17, 14.32], [2.44, 1.72, 14.32], [0.0, 3.45, 16.04], [0.0, 0.0, 16.04], [2.44, 3.45, 16.04], [2.44, 1.72, 17.77], [2.44, 5.17, 17.77], [0.0, 0.0, 19.49], [0.0, 3.45, 19.49], [2.44, 0.0, 19.49], [2.44, 5.17, 21.21], [2.44, 1.72, 21.21], [0.0, 3.45, 22.94], [0.0, 0.0, 22.94], [2.44, 3.45, 22.94], [2.44, 1.72, 24.66], [2.44, 5.17, 24.66], [0.05, 0.06, 26.36], [4.87, 3.46, 26.31], [2.49, 13.77, 26.34], [2.3, 5.18, 28.39], [2.47, 1.82, 28.16], [4.47, 3.21, 30.8], [0.21, 13.81, 29.59], [2.39, 3.41, 29.72], [2.09, 7.49, 31.99], [2.44, 12.23, 7.84], [0.0, 10.18, 9.15], [4.87, 6.81, 9.19], [2.43, 10.5, 9.19], [2.44, 8.52, 10.72], [2.44, 11.99, 11.03], [0.0, 6.91, 12.61], [4.87, 10.29, 12.62], [2.44, 6.9, 12.63], [2.44, 12.07, 14.32], [2.44, 8.62, 14.32], [0.0, 10.35, 16.04], [0.0, 6.9, 16.04], [2.44, 10.35, 16.04], [2.44, 8.62, 17.77], [2.44, 12.07, 17.77], [0.0, 6.9, 19.49], [0.0, 10.35, 19.49], [2.44, 6.9, 19.49], [2.44, 12.07, 21.21], [2.44, 8.62, 21.21], [0.0, 10.35, 22.94], [0.0, 6.9, 22.94], [2.44, 10.35, 22.94], [2.44, 8.62, 24.66], [2.44, 12.07, 24.66], [4.83, 6.82, 26.4], [0.01, 10.36, 26.42], [2.39, 6.94, 26.35], [2.57, 12.25, 28.09], [2.36, 8.51, 28.03], [0.49, 10.91, 31.43], [4.71, 7.11, 29.7], [2.98, 11.35, 31.67], [2.81, 0.07, 31.76], [1.14, 2.54, 52.62], [3.94, 4.54, 51.93], [3.36, 0.59, 50.5], [1.72, 6.21, 51.33], [0.16, 3.21, 51.48], [4.12, 7.29, 50.77], [3.33, 5.72, 50.87], [3.9, 2.19, 50.45], [0.91, 3.87, 49.96], [3.35, 5.28, 49.16], [1.2, 7.11, 48.55], [0.52, 3.24, 48.4], [1.33, 1.7, 48.04], [2.24, 5.69, 47.92], [3.8, 3.01, 47.73], [2.95, 1.53, 47.46], [1.13, 4.49, 47.34], [3.18, 6.16, 46.54], [3.18, 1.04, 45.82], [1.12, 2.69, 45.01], [2.91, 5.72, 44.86], [3.69, 4.19, 44.52], [2.16, 1.4, 44.45], [1.25, 5.51, 44.39], [0.48, 3.98, 44.04], [3.57, 7.0, 43.89], [3.18, 1.77, 43.09], [0.74, 3.55, 42.37], [3.56, 5.2, 41.56], [2.91, 1.32, 41.41], [1.25, 6.69, 41.07], [4.6, 3.91, 41.0], [1.25, 1.12, 40.94], [2.91, 6.49, 40.59], [3.57, 2.61, 40.44], [0.74, 4.27, 39.64], [3.18, 6.05, 38.92], [3.58, 0.8, 38.1], [0.48, 3.81, 37.96], [1.26, 2.29, 37.57], [2.11, 6.42, 37.59], [3.68, 3.61, 37.54], [2.93, 2.09, 37.11], [1.12, 5.12, 37.02], [3.1, 6.85, 36.24], [3.28, 1.57, 35.48], [1.43, 3.39, 34.52], [3.08, 6.14, 34.65], [4.08, 4.75, 34.59], [2.43, 2.07, 34.02], [1.6, 6.02, 33.71], [0.54, 4.47, 33.37], [1.31, 0.68, 33.54], [3.4, 2.11, 32.6], [3.58, 9.44, 52.62], [1.51, 11.44, 51.93], [0.92, 7.48, 50.5], [4.16, 13.1, 51.33], [2.6, 10.11, 51.48], [1.68, 0.39, 50.77], [0.89, 12.61, 50.87], [1.46, 9.09, 50.45], [3.34, 10.77, 49.96], [0.91, 12.17, 49.16], [3.64, 0.21, 48.55], [2.96, 10.13, 48.4], [3.77, 8.59, 48.04], [4.68, 12.59, 47.92], [1.36, 9.9, 47.73], [0.51, 8.43, 47.46], [3.57, 11.39, 47.34], [0.74, 13.06, 46.54], [0.74, 7.94, 45.82], [3.56, 9.59, 45.01], [0.48, 12.61, 44.86], [1.25, 11.09, 44.52], [4.6, 8.3, 44.45], [3.69, 12.41, 44.39], [2.91, 10.88, 44.04], [1.13, 0.1, 43.89], [0.74, 8.66, 43.09], [3.18, 10.44, 42.37], [1.12, 12.1, 41.56], [0.48, 8.22, 41.41], [3.69, 13.59, 41.07], [2.16, 10.8, 41.0], [3.69, 8.02, 40.94], [0.48, 13.39, 40.59], [1.13, 9.5, 40.44], [3.18, 11.17, 39.64], [0.74, 12.95, 38.92], [1.09, 7.7, 38.19], [2.89, 10.73, 37.97], [3.66, 9.19, 37.65], [4.6, 13.3, 37.54], [1.22, 10.52, 37.52], [0.45, 8.98, 37.2], [3.56, 12.0, 37.0], [0.77, 13.6, 36.18], [0.72, 8.48, 35.56], [3.56, 10.16, 34.55], [0.51, 13.23, 34.49], [1.24, 11.7, 33.99], [4.69, 8.89, 34.12], [3.75, 12.99, 33.9], [2.93, 11.38, 33.44], [3.73, 7.47, 33.63], [0.83, 9.14, 32.76]], "largest_force_eV_per_A": 0.035}, "notes_on_the_results": {"warnings": ["Ca₃BiN's bare levels, and so the dipole, are those of its partly filled plane, and may be far from a real surface's. So may the line-up, where the crystals hardly bond.", "The slab of GeO₂ carries a field, by which its levels are put 0.61 eV higher at the interface than in its middle. The values are less sure for that.", "Alone, the slab of GeO₂ has states deep in its gap, as a face that isn't fully reconstructed does. Its bare levels, the dipole and the work may therefore be far from a real surface's, and so may the line-up where the crystals hardly bond.", "The joined cell has next to no gap in r²SCAN, so the offsets depend on how the states there are filled.", "The joined cell has rearranged, moving an atom of Ca in Ca₃BiN by 2.4 Å, and another search could end elsewhere.", "The crystals have begun to react or mix, and the values include that. These atoms have lost at least half of their shortest bonds to their own crystal, and are bonded to the other: 1 Ca of Ca₃BiN (from N to O).", "Alone, the slab of GeO₂ has rearranged, moving an atom of O by 1.7 Å. Its bare levels are that slab's, and the work is measured against it.", "The comparison with measurements had no search of the whole zone, and took every spin–orbit shift from r²SCAN, so it doesn't test how the edges of Ca₃BiN are found here."]}, "run_times": ["structure search with the learned potential PET-MAD and D3 (178 atoms): 837 s on 16 vCPUs (AMD EPYC).", "r²SCAN+rVV10 potentials and edges of a bulk crystal in our DFT code, 2 runs (5 to 9 atoms): 4 to 5 s each on 16 vCPUs (AMD EPYC).", "HSE06 band edges of a bulk crystal in our DFT code, 2 runs (5 to 9 atoms): 7 to 9 s each on 16 vCPUs (AMD EPYC).", "r²SCAN+rVV10 relaxation of a slab in our DFT code, 3 runs (70 to 178 atoms): 106 to 1,156 s each on 16 vCPUs (AMD EPYC, Intel Xeon).", "r²SCAN+rVV10 single point of a slab in our DFT code, 3 runs (70 to 178 atoms): 46 to 321 s each on 16 vCPUs (AMD EPYC).", "HSE06 band edges of Ca₃BiN, at listed points and over the zone, in our DFT code (5 atoms): 8 s on 16 vCPUs (AMD EPYC).", "HSE06 band edges of Ca₃BiN over the zone, without and with spin–orbit coupling, each started from r²SCAN, in our DFT code (5 atoms): 58 s on 16 vCPUs (Intel Xeon).", "HSE06 band edges of GeO₂, at listed points and over the zone, in our DFT code (9 atoms): 12 s on 16 vCPUs (Intel Xeon)."]}